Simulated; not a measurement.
{"subject": "The ideal tensile strength of the (112)[1-10] symmetric tilt boundary of MoSi2 (C11b)", "series": ["Tensile strength of grain boundaries in MoSi2 (C11b): symmetric tilt about [1-10]", "Tensile strength of grain boundaries in MoSi2 (C11b): twins by 180° about the boundary's normal", "Tensile strength of the (112)[1-10] symmetric tilt boundary in C11b crystals"], "method": "Plane-wave PAW DFT in VASP 6.6.1 (our patched build, which its runs name), at 0 K, without vibrations or spin–orbit coupling. A periodic bicrystal is stretched along its boundaries' normal, with its width held at the bulk's and no shear strain, and its atoms are relaxed at each step. The strength is the highest normal stress on that path. r²SCAN, PBEsol and RPBE each have a path of their own, on their own lattice and with their own random shaking. The cell is too small for a crack or a dislocation to start locally, so this is an ideal strength, far above a real one. The cell has 42 sites, is 4.5 Å across at its narrowest, and has two equivalent boundaries about 14 Å apart. Their starting form was proposed by a search on potentials, relaxed by DFT in our DFT code, and scaled to VASP's lattice. Strains count from that clean cell's height. The steps are of 3% strain, until the stress has fallen by a fifth, or for three steps after its highest. A bicrystal goes on past such a fall while it has slid more than it has opened, and for up to six steps after its highest while its stress is rising again. Two more, of 1.5% and 0.75%, then start from the highest point so far, and from any earlier peak that it fell a fifth from. Each step's start is shaken by 0.02 Å, and relaxed without symmetry, by an optimiser of ours, to 0.008 eV/Å, or until its stress is 30% under the highest. So a stress that is marked as not fully relaxed shows only where we stopped, and might have fallen to nothing. No test for saddles follows, and the highest point usually lies slightly past an instability. The perfect crystal is stretched along the same direction, but unshaken and in its smallest cell, so no slip or longer wave can lower its strength. The datasets are Mo_sv and Si, the cutoff is 450 eV, and the Gaussian smearing is 0.15 eV. The bicrystal's mesh is 6×6×1. Stresses are corrected for the basis's own (Pulay) stress, which was found from the bulk's energies, and is +0.1 GPa in r²SCAN. The k-points that are listed for the lattice's runs are counted before the crystal's symmetry reduced them. The paths have no spin. r²SCAN's highest point is also solved from a start with parallel moments on its transition metals, though a rough first run in PBEsol can remove weak ones.", "known_errors": "In our tests, other shaking and a finer k-mesh changed 15 strengths of six boundaries by a median 2%, but one by over 10% (Cu with Bi), and moved Cu's stresses before the peak by up to 9% of its strength, and Al's by about 5%. Merely rerunning an Ir boundary that rearranges changed its strength by up to 12%. Doubling the cell's narrow side lowered the strength of Mo's Σ5 (310) by 11%, and made the Σ3 (111) of Mo and W give way sooner too, but didn't change that of NiAl's Σ5 (310). A second code, our DFT code, with the unstretched cell's height and shear relaxed, gave seven r²SCAN strengths from 5% lower to 0.5% higher. ", "lab_check": "Ideal strengths of grain boundaries have no lab check, as real ones fail from flaws at far lower stresses.", "the_perfect_crystal": {"strain_percent_and_stress_GPa": {"r²SCAN": [[0.0, 0.0], [3.0, 13.0], [6.0, 22.9], [9.0, 30.2], [12.0, 34.9], [15.0, 36.9], [15.75, 36.9], [16.5, 36.7], [18.0, 35.8], [21.0, 31.5], [24.0, 27.2]], "PBEsol": [[0.0, 0.2], [3.0, 13.0], [6.0, 22.7], [9.0, 29.7], [12.0, 34.3], [15.0, 36.3], [16.5, 36.5], [17.25, 36.4], [18.0, 36.1], [21.0, 33.3], [24.0, 30.2]], "RPBE": [[0.0, 0.1], [3.0, 11.8], [6.0, 20.5], [9.0, 26.9], [12.0, 30.9], [15.0, 32.5], [15.75, 32.6], [16.5, 32.5], [18.0, 31.8], [21.0, 28.7], [24.0, 25.7]]}, "strength_GPa": {"r²SCAN": 36.9, "PBEsol": 36.5, "RPBE": 32.6}, "r²SCAN_at_the_highest_stress": {"mean_sideways_stress_GPa": 8.6, "shear_stress_on_the_plane_GPa": 2.5}}, "the_boundary": {"strain_percent_and_stress_GPa": {"r²SCAN": [[0.0, 0.0], [3.0, 11.0], [6.0, 19.0], [9.0, 23.5], [9.75, 23.2], [10.5, 15.6, "not fully relaxed"], [12.0, 15.3, "not fully relaxed"]], "PBEsol": [[0.0, 0.3], [3.0, 11.1], [6.0, 19.1], [9.0, 24.2], [12.0, 26.4], [13.5, 27.0], [14.25, 18.8, "not fully relaxed"], [15.0, 17.6, "not fully relaxed"]], "RPBE": [[0.0, 0.1], [3.0, 9.9], [6.0, 17.1], [9.0, 21.4], [10.5, 22.5], [11.25, 22.8], [12.0, 13.7, "not fully relaxed"]]}, "strength_GPa": {"r²SCAN": 23.5, "PBEsol": 27.0, "RPBE": 22.8}, "r²SCAN_at_the_highest_stress": {"mean_sideways_stress_GPa": 7.5, "shear_stress_on_the_plane_GPa": 0.0}, "r²SCAN_structures": {"most_stretched_bond": {"atoms": "Mo–Si", "length_A": {"at_0_percent": 2.75, "at_the_highest_stress": 3.25}, "its_nearer_atom_from_a_boundary_A": 0.0}, "roomiest_hole": {"at_0_percent": {"radius_to_the_nearest_nucleus_A": 2.3, "that_atom's_first_distance_from_a_boundary_A": 2}, "at_the_highest_stress": {"radius_to_the_nearest_nucleus_A": 2.5, "that_atom's_first_distance_from_a_boundary_A": 2}, "at_12_percent_not_fully_relaxed": {"radius_to_the_nearest_nucleus_A": 2.7, "that_atom's_first_distance_from_a_boundary_A": 1}}, "largest_sideways_slip_between_neighbours_A": {"at_the_highest_stress": 0.2, "at_12_percent_not_fully_relaxed": 0.5}}}, "result": {"strength_GPa": {"r²SCAN": 23.5, "PBEsol": 27.0, "RPBE": 22.8}, "change_from_the_perfect_crystal_percent": {"r²SCAN": -36.2, "PBEsol": -26.1, "RPBE": -30.1}, "agreement": "The methods span 15% of the highest strength. In r²SCAN, PBEsol and RPBE it's weaker than the perfect crystal."}, "structure": {"about": "The bicrystal at its highest stress, relaxed in r²SCAN, in Cartesian Å. Its boundaries began near 0.5 and 0.0 of its height.", "cell": [[4.531, 0.0, 0.0], [0.0, 4.52, 0.0], [0.0, 0.0, 30.757]], "atoms": ["Mo 1.13 0.40 0.00", "Si 3.40 4.00 1.25", "Si 1.13 2.64 1.41", "Mo 3.40 1.66 2.52", "Si 1.13 0.60 3.23", "Si 3.40 3.92 3.90", "Mo 1.13 2.82 4.59", "Si 3.40 1.69 5.23", "Si 1.13 0.55 5.99", "Mo 3.40 3.96 6.66", "Si 1.13 2.84 7.32", "Si 3.40 1.69 8.07", "Mo 1.13 0.57 8.73", "Si 3.40 3.98 9.40", "Si 1.13 2.84 10.16", "Mo 3.40 1.71 10.81", "Si 1.13 0.61 11.49", "Si 3.40 3.94 12.17", "Mo 1.13 2.87 12.87", "Si 3.40 1.89 13.95", "Si 1.13 0.53 14.14", "Mo 3.40 4.12 15.37", "Si 1.13 0.53 16.63", "Si 3.40 1.89 16.79", "Mo 1.13 2.87 17.90", "Si 3.40 3.93 18.61", "Si 1.13 0.61 19.28", "Mo 3.40 1.71 19.97", "Si 1.13 2.84 20.61", "Si 3.40 3.97 21.37", "Mo 1.13 0.57 22.05", "Si 3.40 1.69 22.70", "Si 1.13 2.83 23.45", "Mo 3.40 3.95 24.11", "Si 1.13 0.55 24.78", "Si 3.40 1.69 25.54", "Mo 1.13 2.81 26.19", "Si 3.40 3.92 26.87", "Si 1.13 0.58 27.55", "Mo 3.40 1.66 28.25", "Si 1.13 2.64 29.33", "Si 3.40 3.99 29.52"]}, "run_times": ["r²SCAN stresses of the perfect crystal, for its lattice, in VASP (3 atoms): 3,271 s on 16 vCPUs (AMD EPYC).", "PBEsol stresses of the perfect crystal, for its lattice, in VASP (3 atoms): 610 s on 16 vCPUs (Intel Xeon).", "RPBE stresses of the perfect crystal, for its lattice, in VASP (3 atoms): 1,074 s on 16 vCPUs (AMD EPYC).", "r²SCAN relaxation in VASP, 7 runs (42 atoms): 469 to 4,190 s each on 32 vCPUs (AMD EPYC, Intel Xeon).", "r²SCAN single point from other starting moments in VASP (42 atoms): 664 s on 32 vCPUs (AMD EPYC).", "PBEsol relaxation in VASP, 8 runs (42 atoms): 316 to 1,238 s each on 32 vCPUs (AMD EPYC).", "RPBE relaxation in VASP, 7 runs (42 atoms): 322 to 1,390 s each on 32 vCPUs (AMD EPYC, Intel Xeon).", "r²SCAN relaxation in VASP, 11 runs (3 atoms): 121 to 216 s each on 16 vCPUs (AMD EPYC, Intel Xeon).", "r²SCAN single point from other starting moments in VASP (3 atoms): 303 s on 16 vCPUs (AMD EPYC).", "PBEsol relaxation in VASP, 11 runs (3 atoms): 38 to 103 s each on 16 vCPUs (AMD EPYC).", "RPBE relaxation in VASP, 11 runs (3 atoms): 48 to 116 s each on 16 vCPUs (AMD EPYC, Intel Xeon)."]}